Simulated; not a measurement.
{"formula": "Sc2Ga2Te", "space_group": "R-3m", "property": "orbital make-up of the electronic states", "method": {"name": "r²SCAN, with Löwdin's projections of the states", "program": "our DFT code", "known_error": "In our tests on 61 crystals, our DFT code and VASP agreed within 0.05 eV on a centre and 1 point on a share nine times in ten, but another choice of orbitals often changes a share by 10 to 60% of itself, and typically moves a centre by 0.1 eV, or by 0.3 for an early metal's d and 0.7 for a metal's p."}, "notes": ["Our DFT code projects the states on free atoms' orbitals, made orthogonal by Löwdin's method, and our own script averages over energy, so counts and shares are approximate.", "A shell's centre is the mean energy of the middle 80% of its filled states, over all its element's atoms, and its marks are the means around their 10% and 90% points. Its count includes its share of the bonds, so a formally empty shell has one too.", "Energies are from the Fermi level, and states are counted down to −17 eV. A shell may have gaps between its marks, so its centre is a mean and needn't be a level. Weight in a distant band can pull a mark far out, and the centre too.", "Densities of states are of both spins, and are converged to about 5%, except beside narrow peaks and in dips. Those at the Fermi level are averaged over about 0.1 eV, so beside a steep edge they take in its tail.", "The rest of the states lies in shells that aren't named, such as most elements' outer s, or in no orbital, as between the atoms. Most metals' empty p shells aren't projected on, so their neighbours' counts and shares take in part of that weight.", "The d shell of Sc is wide enough to take in part of the neighbours' states, so its weight in the filled states and at the Fermi level can be too high.", "These states are calculated without spin–orbit coupling, which would split Te 5p."], "structure": {"cell": {"a": 4.054, "c": 22.518}, "sites": [["Sc", "6c", 0, 0, 0.4156], ["Ga", "6c", 0, 0, 0.1828], ["Te", "3a", 0, 0, 0]], "relaxed_in": "r²SCAN", "starting_structure": "a guess, made by putting other elements into another crystal's structure, and relaxing or resizing it with learned potentials"}, "values": {"filled_shells": {"Sc 3d": {"electrons_per_atom": 1.8, "centre_eV": -2.29, "lower_mark_eV": -6.4, "upper_mark_eV": -0.5}, "Ga 4s": {"electrons_per_atom": 1.0, "centre_eV": -7.2, "lower_mark_eV": -9.8, "upper_mark_eV": -3.2}, "Ga 4p": {"electrons_per_atom": 2.5, "centre_eV": -3.24, "lower_mark_eV": null, "upper_mark_eV": -1.0}, "Te 5s": {"electrons_per_atom": 1.7, "centre_eV": -12.23, "lower_mark_eV": -12.7, "upper_mark_eV": -11.0}, "Te 5p": {"electrons_per_atom": 4.6, "centre_eV": -3.84, "lower_mark_eV": -5.2, "upper_mark_eV": -2.3}}, "states_at_the_fermi_level_per_eV_per_atom": 0.16, "mean_states_per_eV_per_atom_in_ranges_from_the_fermi_level": {"−1.5 to 0 eV": 0.35, "−0.3 to 0 eV": 0.2, "0 to 0.3 eV": 0.19, "0 to 1.5 eV": 0.63}, "shares_at_the_fermi_level_percent": {"Sc 3d": 73, "Ga 4p": 15, "Te 5p": 6, "Ga 4s": 1, "the rest": 5}, "states_at_the_fermi_level_per_eV_per_atom_of_its_element": {"Sc 3d": 0.29, "Ga 4s": 0.006, "Ga 4p": 0.062, "Te 5s": 0.0, "Te 5p": 0.045}}, "ground_state": {"method": "r²SCAN", "program": "our DFT code", "energy_above_hull_meV_per_atom": 3, "magnetic_order": "none"}, "notes_on_the_results": {"notes": ["Part of Ga 4p lies far down, among the s bands, which pull its lower mark down to −7.9 eV, so that isn't given as a value.", "Within 1.5 eV of the Fermi level the density of states, per eV and atom and averaged over about 0.1 eV, is highest (1.44) at the upper end of that range. Within 1.5 eV of the Fermi level it is lowest (0.16) at −0.05 eV."]}, "run_times": {"this_property": ["Our DFT code, r²SCAN single point with density of states (5 atoms, 10×10×10 k-mesh, 19×19×19 k-mesh for the density of states): 18 s on 16 vCPUs (AMD EPYC)."]}}